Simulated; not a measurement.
{"series": "Reactions with H2 in the gas: addition, by its H–H, at a precursor's O", "what_changes": "the precursor, which may be a fragment of one or the product of its earlier exchanges, and may never have been made", "about": "These values are gathered from the members' own records, and the series may have further members that aren't given here. A pair of members is compared in the methods that have both. The methods disagree on it if two put it in opposite orders, each by more than any stated margin, and it's otherwise too close to tell if one is within that margin. Signs are counted likewise. A percentage is null where the mean size is within the margin. Agreement between methods doesn't show that they're right.", "quantities": [{"quantity": "the reaction's enthalpy at 298 K, in kJ/mol", "methods_and_checks": ["Single points in def2-TZVPD in PySCF, on ωB97X-D3(BJ) structures (or in a few cases ωB97X-V's) that the learned potential OrbMol-v2 proposed, with harmonic thermal terms. Each is one reaction of free molecules in the gas, which was listed by rule, and the pair may react faster in another way. Against measurements on small molecules, ωB97M-V missed three of our five marks. Its reaction enthalpies are off by 7 kJ/mol on average (8%) in 27 cases with no transition metal, which passed, and by 20 (24%) in 14 with one, which missed. Its 16 rates of abstraction are off threefold on average, which passed. Its 12 other rates are off twentyfold, and their changes between like cases by 106%, which missed. The worst are its only two of transition metals: Ti(NMe2)4 with NH3 is ten million times too slow, for no known reason, and Fe(CO)4 with H2, which changes spin, 20,000 times too fast. Its 20 activation energies are off by 7 kJ/mol (42%), which missed. In that order CCSD(T), which lacks that Ti case, is off by 6%, 16%, elevenfold, eightfold and 21%. Four more cases have no calculated rate. Nearly all the rates are of silanes and germanes, and none is of Mo, W, Ru, Rh or Ir, nor of an exchange between centres, a silylation, an addition to an oxo or a transfer of O."], "members": [{"member": "MoO2(acac)2 + H2 → MoH(O)(acac)2(OH) (acac is acetylacetonate, C5H7O2)", "note": "Its own record has doubts.", "ωB97M-V": 73.0, "PW6B95-D3(BJ)": 83.1, "PBE0-D3(BJ)": 76.9, "r²SCAN-D4": 87.2}, {"member": "MoO2Br2 + H2 → MoH(O)(OH)Br2", "note": "Its own record has doubts.", "ωB97M-V": 38.7, "PW6B95-D3(BJ)": 48.1, "PBE0-D3(BJ)": 39.1, "r²SCAN-D4": 57.3}, {"member": "MoO2Cl2 + H2 → MoH(O)(OH)Cl2", "note": "Its own record has doubts.", "ωB97M-V": 53.6, "PW6B95-D3(BJ)": 61.8, "PBE0-D3(BJ)": 53.4, "r²SCAN-D4": 69.3}, {"member": "MoO2F2 + H2 → MoH(O)(OH)F2", "note": "Its own record has doubts.", "ωB97M-V": 45.0, "PW6B95-D3(BJ)": 52.7, "PBE0-D3(BJ)": 45.5, "r²SCAN-D4": 54.9}, {"member": "MoO2I2 + H2 → MoH(O)(OH)I2", "note": "Its own record has doubts.", "ωB97M-V": 20.6, "PW6B95-D3(BJ)": 32.0, "PBE0-D3(BJ)": 22.5, "r²SCAN-D4": 43.9}, {"member": "MoOCl3 + H2 → MoH(OH)Cl3", "note": "Its own record has doubts.", "ωB97M-V": 61.1, "PW6B95-D3(BJ)": 66.5, "PBE0-D3(BJ)": 57.3, "r²SCAN-D4": 72.0}, {"member": "MoOCl4 + H2 → MoH(OH)Cl4", "note": "Its own record has doubts.", "ωB97M-V": 66.9, "PW6B95-D3(BJ)": 70.1, "PBE0-D3(BJ)": 61.5, "r²SCAN-D4": 79.6}, {"member": "MoOF4 + H2 → MoH(OH)F4", "note": "Its own record has doubts.", "ωB97M-V": 120.2, "PW6B95-D3(BJ)": 122.1, "PBE0-D3(BJ)": 117.2, "r²SCAN-D4": 127.4}, {"member": "OsO4 + H2 → OsH(O)3(OH)", "note": "Its own record has doubts.", "ωB97M-V": 55.2, "PW6B95-D3(BJ)": 62.8, "PBE0-D3(BJ)": 55.9, "r²SCAN-D4": 71.6}, {"member": "RuO4 + H2 → RuH(O)3(OH)", "note": "Its own record has doubts.", "ωB97M-V": 36.6, "PW6B95-D3(BJ)": 47.3, "PBE0-D3(BJ)": 42.3, "r²SCAN-D4": 63.2}, {"member": "RuOF4 + H2 → RuH(OH)F4 (RuH(OH)F4 as a triplet)", "note": "Its own record has doubts.", "ωB97M-V": 40.5, "PW6B95-D3(BJ)": 55.6, "PBE0-D3(BJ)": 39.9, "r²SCAN-D4": 67.0}, {"member": "VOCl3 + H2 → VH(OH)Cl3", "note": "Its own record has doubts.", "ωB97M-V": 96.5, "PW6B95-D3(BJ)": 103.4, "PBE0-D3(BJ)": 96.6, "r²SCAN-D4": 117.5}, {"member": "WO2Cl2 + H2 → WH(O)(OH)Cl2", "note": "Its own record has doubts.", "ωB97M-V": 33.0, "PW6B95-D3(BJ)": 40.1, "PBE0-D3(BJ)": 31.7, "r²SCAN-D4": 44.8}, {"member": "WOCl4 + H2 → WH(OH)Cl4", "note": "Its own record has doubts.", "ωB97M-V": 80.9, "PW6B95-D3(BJ)": 82.5, "PBE0-D3(BJ)": 73.8, "r²SCAN-D4": 87.5}, {"member": "WOF4 + H2 → WH(OH)F4", "note": "Its own record has doubts.", "ωB97M-V": 102.0, "PW6B95-D3(BJ)": 105.9, "PBE0-D3(BJ)": 100.0, "r²SCAN-D4": 107.7}], "agreement": {"margin": 4.0, "all methods": {"on_each_member's_sign": {"agree": 15, "disagree": 0}, "on_each_pair's_order": {"agree": 90, "disagree": 3, "too_close_to_tell": 12}}, "PW6B95-D3(BJ) against ωB97M-V": {"on_each_member's_sign": {"agree": 15, "disagree": 0}, "on_each_pair's_order": {"agree": 95, "disagree": 0, "too_close_to_tell": 10}, "mean_difference": 7.35, "mean_absolute_difference_as_percent_of_the_mean_size": 11.9, "mean_absolute_difference_in_changes_between_members_as_percent_of_their_mean_size": 13.3}, "PBE0-D3(BJ) against ωB97M-V": {"on_each_member's_sign": {"agree": 15, "disagree": 0}, "on_each_pair's_order": {"agree": 95, "disagree": 0, "too_close_to_tell": 10}, "mean_difference": -0.68, "mean_absolute_difference_as_percent_of_the_mean_size": 4.0, "mean_absolute_difference_in_changes_between_members_as_percent_of_their_mean_size": 11.6}, "r²SCAN-D4 against ωB97M-V": {"on_each_member's_sign": {"agree": 15, "disagree": 0}, "on_each_pair's_order": {"agree": 91, "disagree": 3, "too_close_to_tell": 11}, "mean_difference": 15.1, "mean_absolute_difference_as_percent_of_the_mean_size": 24.6, "mean_absolute_difference_in_changes_between_members_as_percent_of_their_mean_size": 24.6}}}, {"quantity": "the enthalpy of the fastest path's highest saddle over the free reactants at 298 K, in kJ/mol", "methods_and_checks": ["Single points in def2-TZVPD in PySCF, on ωB97X-D3(BJ) structures (or in a few cases ωB97X-V's) that the learned potential OrbMol-v2 proposed, with harmonic thermal terms. Each is one reaction of free molecules in the gas, which was listed by rule, and the pair may react faster in another way. Against measurements on small molecules, ωB97M-V missed three of our five marks. Its reaction enthalpies are off by 7 kJ/mol on average (8%) in 27 cases with no transition metal, which passed, and by 20 (24%) in 14 with one, which missed. Its 16 rates of abstraction are off threefold on average, which passed. Its 12 other rates are off twentyfold, and their changes between like cases by 106%, which missed. The worst are its only two of transition metals: Ti(NMe2)4 with NH3 is ten million times too slow, for no known reason, and Fe(CO)4 with H2, which changes spin, 20,000 times too fast. Its 20 activation energies are off by 7 kJ/mol (42%), which missed. In that order CCSD(T), which lacks that Ti case, is off by 6%, 16%, elevenfold, eightfold and 21%. Four more cases have no calculated rate. Nearly all the rates are of silanes and germanes, and none is of Mo, W, Ru, Rh or Ir, nor of an exchange between centres, a silylation, an addition to an oxo or a transfer of O."], "members": [{"member": "MoO2(acac)2 + H2 → MoH(O)(acac)2(OH) (acac is acetylacetonate, C5H7O2)", "note": "Its own record has doubts.", "ωB97M-V": 214.8, "PW6B95-D3(BJ)": 211.7, "PBE0-D3(BJ)": 202.7, "r²SCAN-D4": 195.5}, {"member": "MoO2Br2 + H2 → MoH(O)(OH)Br2", "note": "Its own record has doubts.", "ωB97M-V": 175.6, "PW6B95-D3(BJ)": 175.5, "PBE0-D3(BJ)": 162.0, "r²SCAN-D4": 167.8}, {"member": "MoO2Cl2 + H2 → MoH(O)(OH)Cl2", "note": "Its own record has doubts.", "ωB97M-V": 175.8, "PW6B95-D3(BJ)": 175.8, "PBE0-D3(BJ)": 162.3, "r²SCAN-D4": 166.7}, {"member": "MoO2F2 + H2 → MoH(O)(OH)F2", "note": "Its own record has doubts.", "ωB97M-V": 158.5, "PW6B95-D3(BJ)": 160.1, "PBE0-D3(BJ)": 146.9, "r²SCAN-D4": 148.0}, {"member": "MoO2I2 + H2 → MoH(O)(OH)I2", "note": "Its own record has doubts.", "ωB97M-V": 171.9, "PW6B95-D3(BJ)": 172.6, "PBE0-D3(BJ)": 159.4, "r²SCAN-D4": 168.1}, {"member": "MoOCl3 + H2 → MoH(OH)Cl3", "note": "Its own record has doubts.", "ωB97M-V": 160.6, "PW6B95-D3(BJ)": 160.3, "PBE0-D3(BJ)": 146.8, "r²SCAN-D4": 151.6}, {"member": "MoOCl4 + H2 → MoH(OH)Cl4", "note": "Its own record has doubts.", "ωB97M-V": 214.3, "PW6B95-D3(BJ)": 215.0, "PBE0-D3(BJ)": 202.2, "r²SCAN-D4": 207.8}, {"member": "MoOF4 + H2 → MoH(OH)F4", "note": "Its own record has doubts.", "ωB97M-V": 227.6, "PW6B95-D3(BJ)": 226.0, "PBE0-D3(BJ)": 213.6, "r²SCAN-D4": 208.9}, {"member": "OsO4 + H2 → OsH(O)3(OH)", "note": "Its own record has doubts.", "ωB97M-V": 229.7, "PW6B95-D3(BJ)": 227.4, "PBE0-D3(BJ)": 214.1, "r²SCAN-D4": 214.6}, {"member": "RuO4 + H2 → RuH(O)3(OH)", "note": "Its own record has doubts.", "ωB97M-V": 243.2, "PW6B95-D3(BJ)": 239.6, "PBE0-D3(BJ)": 228.0, "r²SCAN-D4": 226.6}, {"member": "VOCl3 + H2 → VH(OH)Cl3", "note": "Its own record has doubts.", "ωB97M-V": 196.1, "PW6B95-D3(BJ)": 193.2, "PBE0-D3(BJ)": 181.1, "r²SCAN-D4": 184.5}, {"member": "WO2Cl2 + H2 → WH(O)(OH)Cl2", "note": "Its own record has doubts.", "ωB97M-V": 152.7, "PW6B95-D3(BJ)": 152.9, "PBE0-D3(BJ)": 139.1, "r²SCAN-D4": 144.0}, {"member": "WOCl4 + H2 → WH(OH)Cl4", "note": "Its own record has doubts.", "ωB97M-V": 201.0, "PW6B95-D3(BJ)": 196.3, "PBE0-D3(BJ)": 183.9, "r²SCAN-D4": 183.4}, {"member": "WOF4 + H2 → WH(OH)F4", "note": "Its own record has doubts.", "ωB97M-V": 194.4, "PW6B95-D3(BJ)": 194.7, "PBE0-D3(BJ)": 182.1, "r²SCAN-D4": 181.2}], "agreement": {"margin": 4.0, "all methods": {"on_each_member's_sign": {"agree": 14, "disagree": 0}, "on_each_pair's_order": {"agree": 80, "disagree": 0, "too_close_to_tell": 11}}, "PW6B95-D3(BJ) against ωB97M-V": {"on_each_member's_sign": {"agree": 14, "disagree": 0}, "on_each_pair's_order": {"agree": 82, "disagree": 0, "too_close_to_tell": 9}, "mean_difference": -1.08, "mean_absolute_difference_as_percent_of_the_mean_size": 0.8, "mean_absolute_difference_in_changes_between_members_as_percent_of_their_mean_size": 6.5}, "PBE0-D3(BJ) against ωB97M-V": {"on_each_member's_sign": {"agree": 14, "disagree": 0}, "on_each_pair's_order": {"agree": 82, "disagree": 0, "too_close_to_tell": 9}, "mean_difference": -13.7, "mean_absolute_difference_as_percent_of_the_mean_size": 7.1, "mean_absolute_difference_in_changes_between_members_as_percent_of_their_mean_size": 5.3}, "r²SCAN-D4 against ωB97M-V": {"on_each_member's_sign": {"agree": 14, "disagree": 0}, "on_each_pair's_order": {"agree": 80, "disagree": 0, "too_close_to_tell": 11}, "mean_difference": -12.0, "mean_absolute_difference_as_percent_of_the_mean_size": 6.2, "mean_absolute_difference_in_changes_between_members_as_percent_of_their_mean_size": 16.7}}}]}